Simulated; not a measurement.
{"reaction": "Ni(CH2CHCH2)Cp + Al(CH3)3 → Ni(CH2CHCH2)(CH3) + Al(CH3)2Cp", "what": "Exchange of ligands in the gas: Cp on Ni changes places with CH3 on the Al of Al(CH3)3.", "abbreviations": {"Cp": "cyclopentadienyl, C5H5", "CH2CHCH2": "allyl"}, "about": "One reaction of two uncharged molecules in the gas. The first is a precursor for atomic layer or chemical vapour deposition, a fragment of one or the product of its earlier exchanges, and the other a co-reactant, etchant, by-product or radical that it may meet. Such reactions run where doses overlap, and are only analogues of those on a surface. The reaction was listed by rule, so the same pair may react faster in another way, and its molecules may never have been made. Each is taken as a monomer, though some, such as BH3 and many of Al's, dimerise. Formulas show which atoms are joined, and no multiple bonds.", "method": {"program": "PySCF 2.15.1, in Gaussian basis sets with density fitting. Elements beyond Kr have scalar-relativistic core potentials, and lighter ones no relativity.", "search": "The learned potential OrbMol-v2 searched each molecule's shapes, conformers and spins. It sought the path from random guesses with the bonds half made, and by drawing the free molecules together, and followed each saddle down on both sides. Isomers of one complex are taken to interconvert freely.", "structures": "The lowest few forms of each molecule and the lowest path's saddles were relaxed in ωB97X-D3(BJ), in def2-TZVP with def2-SVP on C and H. So were that path's intermediates, and the reactants' complex and the deepest one where the potential binds them by over 34 kJ/mol, in one whole spin. That functional also gave the harmonic vibrations (by finite differences), the dipoles, the Mayer bond orders and the Hirshfeld charges, whose free atoms are spherical, spin-restricted Hartree–Fock ones.", "energies": "Single points on those structures in def2-TZVPD, with no counterpoise correction. ωB97M-V is the main method, and each molecule has the spin that is lowest in it. Open shells are unrestricted, and so is a singlet saddle, pair's complex or molecule with a partly filled d shell, where ωB97X-D3(BJ) finds that lower. Those states were tested for stability only in that functional, from which the others start. The d⁰ molecules of Cr, Ru and Os were tested too, unless a doubt says otherwise, but are taken as open shells only where all four functionals prefer that by 8 kJ/mol or more, since exact exchange favours it. Other singlet molecules are restricted and untested. r²SCAN has no exact exchange, and usually puts barriers too low. Spin–orbit coupling is left out, but for the levels of free O, OH and halogen atoms, which are from separate first-order PBE0 runs in our DFT code.", "CCSD(T)": "On restricted Hartree–Fock orbitals with a frozen core, in def2-TZVPP, plus MP2's change on going to def2-QZVPP. It isn't extrapolated to a complete basis. Transition metals' outer s and p shells, and the d shells of Ga to Br and In to I, are correlated in these valence bases with no counterpoise correction, which overbinds their saddles and complexes (by up to 26 kJ/mol, or 39%, in a few tests in MP2).", "thermal_terms": "Ideal gases at 1 bar, of rigid rotors with unscaled harmonic vibrations, each in one conformer. The entropy of modes under about 100 cm⁻¹ is damped by Grimme's formula. All the methods share these terms.", "rates": "Transition-state theory from the free reactants over each saddle, with Eckart's tunnelling. That is in series with their meeting, as hard spheres 5 Å across, and with the products' parting, by detailed balance with such a meeting (or for a single product, with its falling apart at kT/h). They're forward rates, in the limit of high pressure, with any complex in a steady state. An error of 10 kJ/mol changes one eightfold at 300 °C. The shared entropies' error can be tenfold too, and isn't in the spread."}, "known_errors": ["Against measurements on small molecules, ωB97M-V missed three of our five marks. Its reaction enthalpies are off by 7 kJ/mol on average (8%) in 27 cases with no transition metal, which passed, and by 20 (24%) in 14 with one, which missed. Its 16 rates of abstraction are off threefold on average, which passed. Its 12 other rates are off twentyfold, and their changes between like cases by 106%, which missed. The worst are its only two of transition metals: Ti(NMe2)4 with NH3 is ten million times too slow, for no known reason, and Fe(CO)4 with H2, which changes spin, 20,000 times too fast. Its 20 activation energies are off by 7 kJ/mol (42%), which missed. In that order CCSD(T), which lacks that Ti case, is off by 6%, 16%, elevenfold, eightfold and 21%. Four more cases have no calculated rate. Nearly all the rates are of silanes and germanes, and none is of Mo, W, Ru, Rh or Ir, nor of an exchange between centres, a silylation, an addition to an oxo or a transfer of O.", "In 47 random cases with a rate, most of them small, a separate search from other random starts gave one over ten times higher in 1 (2%), by 300,000 times, and over ten times lower in 2.", "DFT refines only the potential's lowest saddle for a stage, unless that fails. "], "molecules": {"Ni(CH2CHCH2)Cp": {"spin": "singlet", "reacting_bonds": ["Ni–C 2.08 Å, order 0.43; summed over that group's 5 donor atoms, 1.74"], "charges_e": ["Ni +0.10"], "dipole_D": 0.98, "symmetry_number": 1}, "Al(CH3)3": {"spin": "singlet", "reacting_bonds": ["Al–C 1.96 Å, order 1.05"], "dipole_D": 0.01, "symmetry_number": 6}, "Ni(CH2CHCH2)(CH3)": {"spin": "singlet", "reacting_bonds": ["Ni–C 1.89 Å, order 0.93"], "charges_e": ["Ni +0.18"], "dipole_D": 1.86, "symmetry_number": 1}, "Al(CH3)2Cp": {"spin": "singlet", "reacting_bonds": ["Al–C 2.26 Å, order 0.42; summed over that group's 5 donor atoms, 1.88"], "charges_e": ["Al +0.50"], "dipole_D": 0.93, "symmetry_number": 1}}, "reaction_enthalpy_at_298_K_kJ_mol": {"ωB97M-V": 134.6, "PW6B95-D3(BJ)": 130.6, "PBE0-D3(BJ)": 131.7, "r²SCAN-D4": 147.2, "CCSD(T)": 174.7, "range": "44.1 kJ/mol, 31% of their mean size", "signs": "agree"}, "of_which_zero_point_kJ_mol": -0.9, "reaction_entropy_at_298_K_J_mol_K": 19.4, "ωB97M-V_reaction_free_energy_at_1_bar_kJ_mol": {"100 °C": 127.2, "200 °C": 124.9, "300 °C": 122.6, "400 °C": 120.3}, "paths": [{"whole_spin": "singlet", "tries": 80, "path": "The lowest found. A lower one may exist.", "stages": [{"saddle_between": "the reactants' complex and an intermediate with both the old and the new bonds, by descents on the potential, whose saddle is like this one", "imaginary_mode_cm-1": "129i", "enthalpy_over_the_free_reactants_at_298_K_kJ_mol": {"ωB97M-V": 39.4, "PW6B95-D3(BJ)": 32.4, "PBE0-D3(BJ)": 34.6, "r²SCAN-D4": 36.6, "range": "7.0 kJ/mol, 20% of their mean size", "signs": "agree"}, "of_which_zero_point_kJ_mol": 5.9, "entropy_at_298_K_J_mol_K": -196.9, "parting": ["Ni–C 2.09 Å, order 0.39; summed over that group's 5 donor atoms, 1.22", "Al–C 2.00 Å, order 0.93"], "forming": ["Ni–C 2.58 Å, order 0.16", "Al–C 2.32 Å, order 0.35; summed over that group's 5 donor atoms, 0.47"], "charge_on_the_first_reactants_atoms_e": 0.23, "structure_Å": "Ni 0.00 0.00 0.00; C -0.53 -1.34 1.31; H -0.12 -1.00 2.26; H -0.33 -2.39 1.06; C -1.69 -0.72 0.77; H -2.32 -1.24 0.05; C -1.74 0.67 0.87; H -1.30 1.18 1.74; H -2.46 1.24 0.29; C 2.14 -0.51 -1.61; H 2.50 -1.29 -2.29; C 2.08 0.87 -1.88; H 2.11 1.32 -2.87; C 1.90 1.56 -0.66; H 1.80 2.64 -0.55; C 1.95 0.62 0.40; H 1.97 0.85 1.47; C 2.01 -0.68 -0.17; H 2.20 -1.61 0.36; Al 0.14 -1.04 -2.64; C -0.31 -2.83 -1.91; H -0.49 -3.54 -2.73; H 0.51 -3.25 -1.30; H -1.22 -2.84 -1.28; C 0.76 -1.06 -4.51; H 1.19 -0.10 -4.84; H -0.08 -1.28 -5.19; H 1.52 -1.84 -4.69; C -1.07 0.52 -2.29; H -2.13 0.22 -2.22; H -0.89 1.28 -1.50; H -0.94 1.09 -3.22"}, {"no_barrier": "On the potential the free products can fall together into an intermediate with both the old and the new bonds with no barrier. ωB97X-D3(BJ) single points at 23 places on that approach, from +7 to -172 kJ/mol over those molecules in their lowest spins, show none over 4 kJ/mol, though one between two of them wouldn't show, and that functional and basis tend to bind more than ωB97M-V does."}], "lowest_complexes_found": [{"what": "an intermediate with both the old and the new bonds", "enthalpy_over_the_free_reactants_at_298_K_kJ_mol": {"ωB97M-V": -15.5, "PW6B95-D3(BJ)": -17.4, "PBE0-D3(BJ)": -21.1, "r²SCAN-D4": -18.2, "range": "5.6 kJ/mol, 31% of their mean size", "signs": "agree"}, "entropy_at_298_K_J_mol_K": -199.7, "parting": ["Ni–C 2.21 Å, order 0.36; summed over that group's 5 donor atoms, 0.82", "Al–C 2.13 Å, order 0.53"], "forming": ["Ni–C 2.03 Å, order 0.68", "Al–C 2.14 Å, order 0.54; summed over that group's 5 donor atoms, 0.79"], "other_bonds_between_the_two": ["Ni–Al 2.54 Å, order 0.20"], "charge_on_the_first_reactants_atoms_e": 0.11}, {"what": "the reactants' complex", "enthalpy_over_the_free_reactants_at_298_K_kJ_mol": {"ωB97M-V": -30.5, "PW6B95-D3(BJ)": -34.6, "PBE0-D3(BJ)": -26.6, "r²SCAN-D4": -26.7, "range": "8.0 kJ/mol, 27% of their mean size", "signs": "agree"}, "entropy_at_298_K_J_mol_K": -176.3, "parting": ["Ni–C 2.09 Å, order 0.42; summed over that group's 5 donor atoms, 1.83", "Al–C 1.97 Å, order 1.06"], "forming": ["Ni–C 3.64 Å, order 0.00", "Al–C 2.93 Å, order 0.10; summed over that group's 5 donor atoms, 0.19"], "charge_on_the_first_reactants_atoms_e": 0.18}]}], "rates": {"°C": [100, 200, 300, 400], "log10_rate_constant_cm3_per_molecule_and_s": {"ωB97M-V": [-27.3, -23.3, -20.7, -19.2], "PW6B95-D3(BJ)": [-26.8, -22.8, -20.3, -18.7], "PBE0-D3(BJ)": [-26.9, -23.0, -20.4, -18.9], "r²SCAN-D4": [-29.1, -24.7, -21.8, -19.8], "range": [2.3, 1.9, 1.5, 1.1]}, "ωB97M-V_log10_chance_per_collision": [-17.8, -13.8, -11.3, -9.8], "ωB97M-V_limited_at_300_°C_by": "the products' parting, so this is only a ceiling, and the need to line up can make the real rate far lower", "ωB97M-V_tunnelling_factor_at_the_highest_saddle": [1.0, 1.0, 1.0, 1.0]}, "doubts": ["Some of these results are doubtful; see the notes after them."], "notes_on_the_results": {"doubts": ["CCSD(T) is unsure for Ni(CH2CHCH2)Cp, whose T1 diagnostic is 0.048.", "CCSD(T) is unsure for Ni(CH2CHCH2)(CH3), whose T1 diagnostic is 0.059."]}, "run_times": ["search over shapes, conformers and spins, with the learned potential OrbMol-v2, 4 runs (13 to 19 atoms): 26 to 191 s each on 4 vCPUs (AMD EPYC).", "ωB97X-D3(BJ) relaxations and vibrations, and single points in four functionals, in PySCF, 3 runs (13 to 19 atoms): 653 to 1,217 s each on 8 vCPUs (AMD EPYC, Intel Xeon).", "ωB97X-D3(BJ) relaxations and vibrations, and single points in four functionals, in PySCF (13 atoms): 320 s on 4 vCPUs (AMD EPYC).", "search for a reaction's path, with the learned potential OrbMol-v2 (32 atoms): 1,044 s on 16 vCPUs (Intel Xeon).", "ωB97X-D3(BJ) saddle search and vibrations, and single points in four functionals, in PySCF (32 atoms): 3,631 s on 16 vCPUs (Intel Xeon).", "ωB97X-D3(BJ) single points along a path, in PySCF (32 atoms): 1,598 s on 16 vCPUs (AMD EPYC).", "ωB97X-D3(BJ) relaxation of a complex, its vibrations, and single points in four functionals, in PySCF, 2 runs (32 atoms): 3,851 to 4,802 s each on 16 vCPUs (AMD EPYC, Intel Xeon).", "CCSD(T) in a triple-zeta basis, and MP2 in that and a quadruple-zeta one, in PySCF (19 atoms): 6,221 s on 32 vCPUs (AMD EPYC).", "CCSD(T) in a triple-zeta basis, and MP2 in that and a quadruple-zeta one, in PySCF (13 atoms): 398 s on 8 vCPUs (AMD EPYC).", "CCSD(T) in a triple-zeta basis, and MP2 in that and a quadruple-zeta one, in PySCF, 2 runs (13 to 19 atoms): 1,647 to 1,857 s each on 16 vCPUs (AMD EPYC, Intel Xeon)."]}